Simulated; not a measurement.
{"formula": "LiAl(IO3)4", "space_group": "P-1", "property": "orbital make-up of the electronic states", "method": {"name": "r²SCAN+rVV10, with Löwdin's projections of the states", "program": "our DFT code", "known_error": "In our tests on 61 crystals, our DFT code and VASP agreed within 0.05 eV on a centre and 1 point on a share nine times in ten, but another choice of orbitals often changes a share by 10 to 60% of itself, and typically moves a centre by 0.1 eV, or by 0.3 for an early metal's d and 0.7 for a metal's p."}, "notes": ["Our DFT code projects the states on free atoms' orbitals, made orthogonal by Löwdin's method, and our own script averages over energy, so counts and shares are approximate.", "A shell's centre is the mean energy of the middle 80% of its filled states, over all its element's atoms, and its marks are the means around their 10% and 90% points. Its count includes its share of the bonds, so a formally empty shell has one too.", "What a shell has below the lowest energy that is counted, as in the 2s bands of N, O and F, is left out, so its count can be short.", "Energies are from the valence-band top, and states are counted down to −12 eV. A shell may have gaps between its marks, so its centre is a mean and needn't be a level. Weight in a distant band can pull a mark far out, and the centre too.", "The shares of the highest filled and the lowest empty state are means over any states that are degenerate with them. Those within 0.3 eV can differ, since a flatter band nearby can outweigh that state.", "The rest of the states lies in shells that aren't named, such as most elements' outer s, or in no orbital, as between the atoms. Most metals' empty p shells aren't projected on, so their neighbours' counts and shares take in part of that weight.", "These states are calculated without spin–orbit coupling, which would split I 5p.", "The remaining notes are on the crystal's structure and ground state.", "The gap in r²SCAN+rVV10 is typically 20 to 30% too narrow, by our tests."], "structure": {"cell": {"a": 4.766, "b": 6.23, "c": 8.278, "alpha": 85.79, "beta": 90, "gamma": 88.24}, "sites": [["Li", "1a", 0, 0, 0], ["Al", "1c", 0, 0.5, 0], ["I", "2i", 0.0043, 0.7882, 0.6619], ["I", "2i", 0.494, 0.7206, 0.2486], ["O", "2i", 0.1394, 0.7376, 0.872], ["O", "2i", 0.1912, 0.0384, 0.6173], ["O", "2i", 0.233, 0.2861, 0.9051], ["O", "2i", 0.2514, 0.6094, 0.5692], ["O", "2i", 0.2658, 0.5192, 0.1679], ["O", "2i", 0.3037, 0.9589, 0.1697]], "relaxed_in": "r²SCAN+rVV10", "starting_structure": "a guess, made by putting other elements into another crystal's structure, and relaxing or resizing it with learned potentials"}, "values": {"filled_shells": {"Al 3p": {"electrons_per_atom": 0.7, "centre_eV": -4.89, "lower_mark_eV": -8.8, "upper_mark_eV": -2.1}, "I 5p": {"electrons_per_atom": 2.2, "centre_eV": -5.18, "lower_mark_eV": -7.5, "upper_mark_eV": -1.9}, "O 2p": {"electrons_per_atom": 5.0, "centre_eV": -2.47, "lower_mark_eV": -6.1, "upper_mark_eV": -0.6}}, "shares_within_0.3_eV_of_the_valence_band_top_percent": {"O 2p": 81, "I 5p": 8, "the rest": 11}, "shares_within_0.3_eV_of_the_conduction_band_bottom_percent": {"I 5p": 56, "O 2p": 27, "Al 3p": 1, "the rest": 17}, "shares_of_the_highest_filled_state_percent": {"O 2p": 83, "I 5p": 6, "Al 3p": 1, "the rest": 10}, "shares_of_the_lowest_empty_state_percent": {"I 5p": 57, "O 2p": 25, "Al 3p": 2, "the rest": 17}}, "ground_state": {"method": "r²SCAN+rVV10", "program": "our DFT code", "energy_above_hull_meV_per_atom": 0, "magnetic_order": "none"}, "run_times": {"this_property": ["Our DFT code, r²SCAN+rVV10 single point with density of states (18 atoms, 72 k-points, 756-point k-mesh for the density of states): 40 s on 16 vCPUs (AMD EPYC)."]}}